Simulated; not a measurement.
{"series": "Ordered monolayers: R = octyl; bare Rh(111); 4.60 molecules per nm²", "what_changes": "the head", "about": "These values are gathered from the members' own records, and the series may have further members that aren't given here. A pair of members is compared in the methods that have both. The methods disagree on it if two put it in opposite orders, each by more than any stated margin, and it's otherwise too close to tell if one is within that margin. Signs are counted likewise. A percentage is null where the mean size is within the margin. Agreement between methods doesn't show that they're right.", "quantities": [{"quantity": "the energy of the equation, per molecule, in eV", "methods_and_checks": ["Plane-wave PAW DFT in VASP 6.6.1, at 0 K with no vibrations. rev-vdW-DF2 relaxed the structures, and r²SCAN+rVV10, optB88-vdW and BEEF-vdW are single points on those. These calculations missed our marks against measured monolayers, as their changes of work function are off by 69 to 87%, mostly too negative, and their energies are unchecked. A second, harder search of 55 random layers found a packing over 0.1 eV lower for 3 of them, by up to 0.3 eV (16%). It moved their changes of work function, which depend strongly on the packing, by about 0.14 eV (12%) on average, and by up to 1.6 eV."], "members": [{"member": "R–COOH → RCOO* + ½ H₂", "rev-vdW-DF2": -1.44, "r²SCAN+rVV10": -1.64, "optB88-vdW": -1.81, "BEEF-vdW": -0.97}, {"member": "R–C≡CH → RCC* + ½ H₂", "rev-vdW-DF2": -2.62, "r²SCAN+rVV10": -2.84, "optB88-vdW": -2.73, "BEEF-vdW": -1.93}, {"member": "R–NH₂ → RNH₂*", "rev-vdW-DF2": -1.59, "r²SCAN+rVV10": -1.74, "optB88-vdW": -1.86, "BEEF-vdW": -1.05}, {"member": "R–OH → RO* + ½ H₂", "rev-vdW-DF2": -0.89, "r²SCAN+rVV10": -1.03, "optB88-vdW": -1.2, "BEEF-vdW": -0.44}, {"member": "R–PO(OH)₂ → RPO₃* + H₂", "rev-vdW-DF2": -1.38, "r²SCAN+rVV10": -1.61, "optB88-vdW": -1.75, "BEEF-vdW": -0.66}, {"member": "R–PO(OH)₂ → RPO₃H* + ½ H₂", "rev-vdW-DF2": -2.06, "r²SCAN+rVV10": -2.34, "optB88-vdW": -2.46, "BEEF-vdW": -1.47}, {"member": "R–SH → RS* + ½ H₂", "rev-vdW-DF2": -2.55, "r²SCAN+rVV10": -2.75, "optB88-vdW": -2.76, "BEEF-vdW": -1.96}, {"member": "R–SO₃H → RSO₃* + ½ H₂", "rev-vdW-DF2": -1.72, "r²SCAN+rVV10": -2.05, "optB88-vdW": -2.13, "BEEF-vdW": -1.17}], "agreement": {"margin": 0.1, "all methods": {"on_each_member's_sign": {"agree": 8, "disagree": 0}, "on_each_pair's_order": {"agree": 25, "disagree": 0, "too_close_to_tell": 3}}, "r²SCAN+rVV10 against rev-vdW-DF2": {"on_each_member's_sign": {"agree": 8, "disagree": 0}, "on_each_pair's_order": {"agree": 25, "disagree": 0, "too_close_to_tell": 3}, "mean_difference": -0.219, "mean_absolute_difference_as_percent_of_the_mean_size": 12.3, "mean_absolute_difference_in_changes_between_members_as_percent_of_their_mean_size": 10.5}, "optB88-vdW against rev-vdW-DF2": {"on_each_member's_sign": {"agree": 8, "disagree": 0}, "on_each_pair's_order": {"agree": 25, "disagree": 0, "too_close_to_tell": 3}, "mean_difference": -0.306, "mean_absolute_difference_as_percent_of_the_mean_size": 17.2, "mean_absolute_difference_in_changes_between_members_as_percent_of_their_mean_size": 17.1}, "BEEF-vdW against rev-vdW-DF2": {"on_each_member's_sign": {"agree": 8, "disagree": 0}, "on_each_pair's_order": {"agree": 25, "disagree": 0, "too_close_to_tell": 3}, "mean_difference": 0.575, "mean_absolute_difference_as_percent_of_the_mean_size": 32.3, "mean_absolute_difference_in_changes_between_members_as_percent_of_their_mean_size": 15.9}}}, {"quantity": "the change of work function, in eV", "methods_and_checks": ["Plane-wave PAW DFT in VASP 6.6.1, at 0 K with no vibrations. rev-vdW-DF2 relaxed the structures, and r²SCAN+rVV10, optB88-vdW and BEEF-vdW are single points on those. These calculations missed our marks against measured monolayers, as their changes of work function are off by 69 to 87%, mostly too negative, and their energies are unchecked. A second, harder search of 55 random layers found a packing over 0.1 eV lower for 3 of them, by up to 0.3 eV (16%). It moved their changes of work function, which depend strongly on the packing, by about 0.14 eV (12%) on average, and by up to 1.6 eV."], "members": [{"member": "R–COOH → RCOO* + ½ H₂", "rev-vdW-DF2": -1.65, "r²SCAN+rVV10": -1.58, "optB88-vdW": -1.6, "BEEF-vdW": -1.44}, {"member": "R–C≡CH → RCC* + ½ H₂", "rev-vdW-DF2": -1.46, "r²SCAN+rVV10": -1.4, "optB88-vdW": -1.42, "BEEF-vdW": -1.28}, {"member": "R–NH₂ → RNH₂*", "rev-vdW-DF2": -3.13, "r²SCAN+rVV10": -3.15, "optB88-vdW": -3.13, "BEEF-vdW": -3.05}, {"member": "R–OH → RO* + ½ H₂", "rev-vdW-DF2": -1.56, "r²SCAN+rVV10": -1.48, "optB88-vdW": -1.52, "BEEF-vdW": -1.36}, {"member": "R–PO(OH)₂ → RPO₃* + H₂", "rev-vdW-DF2": -1.17, "r²SCAN+rVV10": -0.95, "optB88-vdW": -1.1, "BEEF-vdW": -0.9}, {"member": "R–PO(OH)₂ → RPO₃H* + ½ H₂", "rev-vdW-DF2": -1.58, "r²SCAN+rVV10": -1.48, "optB88-vdW": -1.52, "BEEF-vdW": -1.35}, {"member": "R–SH → RS* + ½ H₂", "rev-vdW-DF2": -1.73, "r²SCAN+rVV10": -1.66, "optB88-vdW": -1.69, "BEEF-vdW": -1.54}, {"member": "R–SO₃H → RSO₃* + ½ H₂", "rev-vdW-DF2": -1.5, "r²SCAN+rVV10": -1.4, "optB88-vdW": -1.46, "BEEF-vdW": -1.27}], "agreement": {"margin": 0.3, "all methods": {"on_each_member's_sign": {"agree": 8, "disagree": 0}, "on_each_pair's_order": {"agree": 12, "disagree": 0, "too_close_to_tell": 16}}, "r²SCAN+rVV10 against rev-vdW-DF2": {"on_each_member's_sign": {"agree": 8, "disagree": 0}, "on_each_pair's_order": {"agree": 12, "disagree": 0, "too_close_to_tell": 16}, "mean_difference": 0.085, "mean_absolute_difference_as_percent_of_the_mean_size": 5.2, "mean_absolute_difference_in_changes_between_members_as_percent_of_their_mean_size": 12.7}, "optB88-vdW against rev-vdW-DF2": {"on_each_member's_sign": {"agree": 8, "disagree": 0}, "on_each_pair's_order": {"agree": 12, "disagree": 0, "too_close_to_tell": 16}, "mean_difference": 0.0425, "mean_absolute_difference_as_percent_of_the_mean_size": 2.5, "mean_absolute_difference_in_changes_between_members_as_percent_of_their_mean_size": 4.0}, "BEEF-vdW against rev-vdW-DF2": {"on_each_member's_sign": {"agree": 8, "disagree": 0}, "on_each_pair's_order": {"agree": 12, "disagree": 0, "too_close_to_tell": 16}, "mean_difference": 0.199, "mean_absolute_difference_as_percent_of_the_mean_size": 11.5, "mean_absolute_difference_in_changes_between_members_as_percent_of_their_mean_size": 11.0}}}]}